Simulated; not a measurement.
{"series": "Ordered monolayers: R = butyl; bare rutile TiO₂(110); 5.23 molecules per nm²", "what_changes": "the head", "about": "These values are gathered from the members' own records, and the series may have further members that aren't given here. A pair of members is compared in the methods that have both. The methods disagree on it if two put it in opposite orders, each by more than any stated margin, and it's otherwise too close to tell if one is within that margin. Signs are counted likewise. A percentage is null where the mean size is within the margin. Agreement between methods doesn't show that they're right.", "quantities": [{"quantity": "the energy of the equation, per molecule, in eV", "members": [{"member": "R–COOH → RCOO* + H*", "note": "Not every molecule has a bond to the face, going by distances. Protons moved as it relaxed. In each cell the molecules have given 1 to the face, where by the equation they give 2. The values are of the relaxed structure.", "rev-vdW-DF2": -1.58, "r²SCAN+rVV10": -1.71, "optB88-vdW": -1.83, "BEEF-vdW": -1.18}, {"member": "R–NH₂ → RNH₂*", "note": "Not every molecule has a bond to the face, going by distances.", "rev-vdW-DF2": -1.22, "r²SCAN+rVV10": -1.29, "optB88-vdW": -1.42, "BEEF-vdW": -0.95}, {"member": "R–OH → RO* + H*", "note": "Not every molecule has a bond to the face, going by distances. Protons moved as it relaxed. In each cell the molecules have given 1 to the face, where by the equation they give 2. The values are of the relaxed structure.", "rev-vdW-DF2": -1.17, "r²SCAN+rVV10": -1.25, "optB88-vdW": -1.36, "BEEF-vdW": -0.89}, {"member": "R–PO(OH)₂ → RPO₃H* + H*", "note": "Not every molecule has a bond to the face, going by distances. Protons moved as it relaxed. In each cell the molecules have given 1 to the face, where by the equation they give 2. The values are of the relaxed structure.", "rev-vdW-DF2": -2.13, "r²SCAN+rVV10": -2.35, "optB88-vdW": -2.42, "BEEF-vdW": -1.47}, {"member": "R–SH → RS* + H*", "note": "Not every molecule has a bond to the face, going by distances. Protons moved as it relaxed. In each cell the molecules have given 1 to the face, where by the equation they give 2. The values are of the relaxed structure.", "rev-vdW-DF2": -0.85, "r²SCAN+rVV10": -0.92, "optB88-vdW": -1.05, "BEEF-vdW": -0.55}, {"member": "R–SO₃H → RSO₃* + H*", "note": "Not every molecule has a bond to the face, going by distances. Protons moved as it relaxed. In each cell the molecules have given 1 to the face, where by the equation they give 2. The values are of the relaxed structure.", "rev-vdW-DF2": -1.74, "r²SCAN+rVV10": -1.94, "optB88-vdW": -2.02, "BEEF-vdW": -1.33}], "agreement": {"margin": 0.1, "r²SCAN+rVV10 against rev-vdW-DF2": {"on_each_member's_sign": {"agree": 6, "disagree": 0}, "on_each_pair's_order": {"agree": 14, "disagree": 0, "too_close_to_tell": 1}, "mean_difference": -0.128, "mean_absolute_difference_as_percent_of_the_mean_size": 8.9, "mean_absolute_difference_in_changes_between_members_as_percent_of_their_mean_size": 14.0}, "optB88-vdW against rev-vdW-DF2": {"on_each_member's_sign": {"agree": 6, "disagree": 0}, "on_each_pair's_order": {"agree": 14, "disagree": 0, "too_close_to_tell": 1}, "mean_difference": -0.235, "mean_absolute_difference_as_percent_of_the_mean_size": 16.2, "mean_absolute_difference_in_changes_between_members_as_percent_of_their_mean_size": 9.3}, "BEEF-vdW against rev-vdW-DF2": {"on_each_member's_sign": {"agree": 6, "disagree": 0}, "on_each_pair's_order": {"agree": 14, "disagree": 0, "too_close_to_tell": 1}, "mean_difference": 0.387, "mean_absolute_difference_as_percent_of_the_mean_size": 26.7, "mean_absolute_difference_in_changes_between_members_as_percent_of_their_mean_size": 28.8}}}, {"quantity": "the change of work function, in eV"}]}